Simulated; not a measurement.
{"formula": "TlVPS5", "space_group": "C2/m", "property": "a calculation that gave no result", "of": {"calculation": "a fit to the energies of spin orders", "settings": {"transition": "Curie"}}, "method": {"name": "a fit to the energies of spin orders, for the crystal as relaxed in r²SCAN", "program": "The DFT code for the ground state"}, "notes": ["The remaining notes are on the crystal's structure and ground state.", "r²SCAN can choose the wrong magnetic order, or give one to a crystal that really has none."], "caution": "The crystal's structure or ground state is in some doubt; see the notes after the results.", "structure": {"cell": {"a": 17.8, "b": 6.884, "c": 6.534, "beta": 100.65}, "sites": [["Tl", "4i", 0.2186, 0, 0.2217], ["V", "4g", 0, 0.2121, 0], ["P", "4i", 0.368, 0, 0.778], ["S", "4i", 0.065, 0, 0.842], ["S", "4i", 0.2545, 0, 0.7185], ["S", "4i", 0.4179, 0, 0.0906], ["S", "8j", 0.0833, 0.2602, 0.3316]], "relaxed_in": "r²SCAN", "starting_structure": "a guess, made by putting other elements into another crystal's structure, and relaxing or resizing it with learned potentials"}, "ground_state": {"method": "r²SCAN", "program": "dft", "energy_above_hull_meV_per_atom": 0, "magnetic_order": "ferromagnetic", "kind_of_order_is_decided_in_this_method": false}, "notes_on_the_results": {"notes": ["The calculation in r²SCAN gave no ordering temperature. The couplings were to be fitted to the energies of collinear orders. 14 runs were made, in cells of up to 32 atoms, of which 5 are left out, for moments that changed their sizes or directions. The k-meshes have 27 to 60 points. That leaves too few to fix the couplings, so there are no values. Spins that turn over or change size with their order don't follow a Heisenberg model.", "The remaining notes are on the crystal's structure and ground state.", "The magnetic order is undecided, since the lowest states are too close to rank with confidence.", "Calculated moments can open a gap as narrow as this crystal's in one that is really a metal, as r²SCAN's do in TaSe₂, though a real gap may also be wider."]}, "run_times": {"this_calculation": ["r²SCAN single point, 19 runs (spin-polarised): from 6 s (16 atoms, 60 k-points) to 34 s (32 atoms, 30 k-points) on 16 vCPUs, summing to 6.2 min."]}}